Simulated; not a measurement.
{"material": "P4/nmm NaMgAs(001) on P6₃mc BeO(10-10)", "family": "junctions of semiconductors and insulators", "design": {"substrate": "BeO", "film": "NaMgAs", "fit": 1}, "method": "One abrupt interface between two stoichiometric slabs in vacuum, at 0 K, with the film strained to the substrate. Indices are on the axes of each space group's standard setting. Each crystal was relaxed beforehand in r²SCAN+rVV10 in VASP. The learned potential PET-MAD ranked its faces and endings, and with D3 chose the arrangement, and but for magnetic metals and some other magnets set the film's thinning and inner displacements and each slab's far face, which DFT holds as they are. r²SCAN+rVV10 in our DFT code (PAW, 480 eV, dipole correction) relaxed up to 6 Å on each side of the interface, and the same atoms of each slab alone, for up to three pairs of endings. The values are those of the pair with the highest work of separation less the cost of its two cuts, which is the potential's less what the bare slabs gain in DFT. Band edges are those of the unstrained bulk crystals in HSE06, plus any spin–orbit shift from r²SCAN in VASP, lined up by the atoms' potentials in each slab's middle, and followed to the interface along any field there.", "check_against_measurements": {"summary": "The valence offsets were compared with published measurements on 103 pairs, whatever face was measured, and the conduction offsets on 40, many of them derived from measured gaps. They were 0.91 and 0.93 eV off (root mean square). Half of the valence offsets were within 0.38 eV, but 19 missed by over 1 eV, and the worst by 3.9 eV. Sorted afterwards, those with a face that is said to be made neutral by a partly filled plane, or with a warning of a field, did no better than predicting no change, and those with a gap of over 6 eV were about 1.2 eV off. The work and the dipole are unchecked. About a fifth of the library was added after this comparison: most of its magnets, ordered alloys and semimetals, every crystal of over 24 atoms, and those with Pr, Nd or a noble gas.", "properties": {"valence offset": {"bar": "missed, with a mean error in a change of 0.92 eV, against a bar of 0.35 and 1.76 for predicting no change", "least_change_taken_as_resolved": "0.95 eV"}, "conduction offset": {"bar": "missed, with a mean error in a change of 0.70 eV, against a bar of 0.35 and 1.42 for predicting no change", "least_change_taken_as_resolved": "0.95 eV"}}}, "warnings": ["Nothing tests how far the two crystals would react in time, or whether this interface could be grown. Other faces, endings or oxygen contents can give very different values."], "substrate": {"formula": "BeO", "space_group": "P6_3mc", "lattice_lengths_A": [2.689, 2.689, 4.366], "face": "(10-10)", "cells_in_the_ending": 1, "outer_planes_before_relaxing": "BeO, BeO at 0.8 Å, BeO at 2.3 Å", "on_the_relaxed_bare_face": "each element's outermost atom lies at a depth of 0.0 Å for O and 0.2 Å for Be", "hse06_gap_eV": 9.59, "r2scan_rvv10_gap_without_spin_orbit_coupling_eV": 8.51, "spin_orbit_coupling_included": false, "bare_ionisation_energy_eV": 8.48, "bare_electron_affinity_eV": -1.11}, "film": {"formula": "NaMgAs", "space_group": "P4/nmm", "lattice_lengths_A": [4.365, 4.365, 7.084], "face": "(001)", "cells_in_the_ending": 1, "outer_planes_before_relaxing": "Na, As at 1.0 Å, Mg₂ at 2.6 Å", "on_the_relaxed_bare_face": "each element's outermost atom lies at a depth of 0.0 Å for Na, 0.9 Å for As and 2.5 Å for Mg", "note": "The lattice lengths are the unstrained crystal's, and the bare levels the strained film's.", "hse06_gap_eV": 1.76, "r2scan_rvv10_gap_without_spin_orbit_coupling_eV": 1.73, "spin_orbit_coupling_included": true, "bare_ionisation_energy_eV": 3.27, "bare_electron_affinity_eV": 1.51}, "fit": "3 cells of NaMgAs(001) on 5 of BeO(10-10), with [100] along [0001], in 58.7 Å² and 194 atoms; the film is strained by +2.6% and +0.0% in the plane and −0.5% along its normal", "values": {"valence_offset_eV": 3.99, "conduction_offset_eV": -3.85, "work_of_separation_J_per_m2": 0.81, "shortest_distance_across_A": 2.19, "interface_dipole_eV": -1.22, "alignment": "straddling (type I), with the lower conduction edge in NaMgAs and the higher valence edge in NaMgAs"}, "standard_errors": {}, "definitions": {"valence_offset_eV": "The film's valence edge less the substrate's.", "conduction_offset_eV": "The film's conduction edge less the substrate's.", "work_of_separation_J_per_m2": "The energy to part the interface into two relaxed slabs, with the film still strained.", "shortest_distance_across_A": "The shortest distance between an atom of the substrate and one of the film.", "interface_dipole_eV": "How far joining raises the film's levels against the substrate's, from where a common vacuum level puts them."}, "search": ["the learned potential PET-MAD, with D3's dispersion, relaxed 32 placings, and has a work of separation of 1.03 J/m² for this one", "BeO ends, before relaxing and in one cell of its face, in BeO, BeO at 0.8 Å, BeO at 2.3 Å", "NaMgAs ends, before relaxing and in one cell of its face, in Na, As at 1.0 Å, Mg₂ at 2.6 Å"], "other_endings": [], "bonding": "shortest distance across 2.19 Å (Na–O, the film's atom first); contacts within 1.17 times their covalent radii and 0.7 Å of both atoms' shortest: Na–O 8.5 per nm² at 2.19–2.53 Å, Na–Be 3.4 per nm² at 2.68 Å", "structure": {"cell_A": [[0.0, 4.366, 0.0], [-13.443, 0.0, 0.0], [0.0, 0.0, 50.4]], "symbols": "Be O Be O Be O Be O Be O Be O Be O Be O Be O Be O Be O Be O Be O Be O Be O Be O Be O Be O Be O Be O Be O Be O Be O Be O Be O Be O Be O Be O Be O Be O Be O Be O Be O Be O Be O Be O Be O Be O Be O Be O Be O Be O Be O Be O Be O Be O Be O Be O Be O Be O Be O Be O Be O Be O Be O Be O Be O Be O Be O Be O Be O Be O Be O Be O Be O Be O Be O Be O Be O Be O Na As Mg Mg As Na Na As Mg Mg As Na Na As Mg Mg As Na Na As Mg Mg As Na Na As Mg Mg As Na Na As Mg Mg As Na Na As Mg Mg As Na Na As Mg Mg As Na Na As Mg Mg As Na", "substrate_atoms": 140, "positions_from_the_learned_potential_A": [[-8.07, 4.23, 7.64], [-8.07, 2.74, 7.42], [-9.41, 2.2, 8.06], [-9.41, 0.54, 8.12], [-9.41, 4.35, 9.75], [-9.41, 2.72, 9.71], [-8.07, 2.19, 10.47], [-8.07, 0.54, 10.47], [-8.07, 4.37, 12.03], [-8.07, 2.72, 12.03], [-9.41, 2.18, 12.8], [-9.41, 0.53, 12.8], [-9.41, 4.37, 14.36], [-9.41, 2.72, 14.36], [-8.07, 2.18, 15.13], [-8.07, 0.53, 15.13], [-8.07, 4.37, 16.68], [-8.07, 2.72, 16.68], [-9.41, 2.18, 17.46], [-9.41, 0.53, 17.46], [-9.41, 0.01, 19.0], [-9.41, 2.72, 19.03], [-10.75, 2.17, 19.73], [-10.75, 0.54, 19.78], [-8.06, 0.02, 21.34], [-8.07, 2.73, 21.4], [-9.43, 2.06, 21.85], [-9.4, 0.56, 22.06], [-5.38, 4.23, 7.64], [-5.38, 2.74, 7.42], [-6.72, 2.2, 8.06], [-6.72, 0.54, 8.12], [-6.72, 4.35, 9.75], [-6.72, 2.72, 9.71], [-5.38, 2.19, 10.47], [-5.38, 0.54, 10.47], [-5.38, 4.37, 12.03], [-5.38, 2.72, 12.03], [-6.72, 2.18, 12.8], [-6.72, 0.53, 12.8], [-6.72, 4.37, 14.36], [-6.72, 2.72, 14.36], [-5.38, 2.18, 15.13], [-5.38, 0.53, 15.13], [-5.38, 4.37, 16.68], [-5.38, 2.72, 16.68], [-6.72, 2.18, 17.46], [-6.72, 0.53, 17.46], [-6.72, 0.01, 19.0], [-6.72, 2.72, 19.03], [-8.06, 2.17, 19.74], [-8.06, 0.54, 19.77], [-5.4, 0.02, 21.39], [-5.38, 2.73, 21.37], [-6.71, 2.08, 21.96], [-6.74, 0.56, 22.07], [-2.69, 4.23, 7.64], [-2.69, 2.74, 7.42], [-4.03, 2.2, 8.06], [-4.04, 0.54, 8.12], [-4.03, 4.35, 9.75], [-4.03, 2.72, 9.71], [-2.69, 2.19, 10.47], [-2.69, 0.54, 10.47], [-2.69, 4.37, 12.03], [-2.69, 2.72, 12.03], [-4.03, 2.18, 12.8], [-4.03, 0.53, 12.8], [-4.03, 4.37, 14.36], [-4.03, 2.72, 14.36], [-2.69, 2.18, 15.13], [-2.69, 0.53, 15.13], [-2.69, 4.37, 16.68], [-2.69, 2.72, 16.68], [-4.03, 2.18, 17.46], [-4.03, 0.53, 17.46], [-4.03, 0.01, 19.01], [-4.03, 2.72, 19.03], [-5.39, 2.17, 19.74], [-5.38, 0.54, 19.78], [-2.67, 0.02, 21.39], [-2.69, 2.73, 21.37], [-4.03, 2.06, 21.8], [-4.03, 0.57, 22.06], [-0.0, 4.23, 7.64], [-0.0, 2.74, 7.42], [-1.35, 2.2, 8.06], [-1.35, 0.54, 8.12], [-1.34, 4.35, 9.75], [-1.35, 2.72, 9.71], [-0.0, 2.19, 10.47], [-0.0, 0.54, 10.47], [-0.0, 4.37, 12.03], [-0.0, 2.72, 12.03], [-1.34, 2.18, 12.8], [-1.34, 0.53, 12.8], [-1.34, 4.37, 14.36], [-1.34, 2.72, 14.36], [-0.0, 2.18, 15.13], [-0.0, 0.53, 15.13], [-0.0, 4.37, 16.68], [-0.0, 2.72, 16.68], [-1.34, 2.18, 17.46], [-1.34, 0.53, 17.46], [-1.34, 0.01, 19.0], [-1.34, 2.72, 19.03], [-2.68, 2.17, 19.74], [-2.69, 0.54, 19.78], [-0.0, 0.02, 21.34], [-0.0, 2.73, 21.4], [-1.36, 2.07, 21.96], [-1.33, 0.56, 22.07], [-10.76, 4.23, 7.64], [-10.76, 2.74, 7.42], [-12.1, 2.2, 8.06], [-12.1, 0.54, 8.12], [-12.1, 4.35, 9.75], [-12.1, 2.72, 9.71], [-10.76, 2.19, 10.47], [-10.75, 0.54, 10.47], [-10.75, 4.37, 12.03], [-10.75, 2.72, 12.03], [-12.1, 2.18, 12.8], [-12.1, 0.53, 12.8], [-12.1, 4.37, 14.36], [-12.1, 2.72, 14.36], [-10.75, 2.18, 15.13], [-10.75, 0.53, 15.13], [-10.75, 4.37, 16.68], [-10.75, 2.72, 16.68], [-12.1, 2.18, 17.46], [-12.1, 0.53, 17.46], [-12.09, 0.01, 19.0], [-12.1, 2.72, 19.03], [-0.0, 2.17, 19.74], [-13.44, 0.54, 19.77], [-10.76, 0.01, 21.41], [-10.76, 2.73, 21.35], [-12.09, 2.06, 21.85], [-12.11, 0.56, 22.06], [-10.78, 2.51, 42.98], [-13.03, 0.32, 42.07], [-13.03, 2.5, 40.53], [-10.79, 0.32, 40.54], [-10.79, 2.51, 39.03], [-13.02, 0.32, 38.01], [-10.78, 2.5, 36.11], [-13.02, 0.32, 35.06], [-13.02, 2.5, 33.53], [-10.78, 0.32, 33.54], [-10.78, 2.5, 32.02], [-13.02, 0.32, 30.96], [-10.78, 2.5, 29.07], [-13.02, 0.33, 28.09], [-12.99, 2.51, 26.56], [-10.78, 0.33, 26.52], [-10.78, 2.52, 25.07], [-13.26, 0.24, 24.0], [-6.3, 2.51, 42.98], [-8.55, 0.32, 42.07], [-8.55, 2.5, 40.53], [-6.31, 0.32, 40.54], [-6.31, 2.51, 39.03], [-8.54, 0.32, 38.01], [-6.3, 2.5, 36.11], [-8.54, 0.32, 35.06], [-8.54, 2.5, 33.53], [-6.3, 0.32, 33.54], [-6.3, 2.5, 32.02], [-8.54, 0.32, 30.96], [-6.3, 2.5, 29.07], [-8.54, 0.33, 28.09], [-8.56, 2.51, 26.56], [-6.31, 0.32, 26.6], [-6.29, 2.51, 25.08], [-8.26, 0.24, 24.0], [-1.82, 2.51, 42.98], [-4.07, 0.32, 42.07], [-4.07, 2.5, 40.53], [-1.83, 0.32, 40.54], [-1.83, 2.51, 39.03], [-4.06, 0.32, 38.01], [-1.82, 2.5, 36.11], [-4.06, 0.32, 35.06], [-4.06, 2.5, 33.53], [-1.82, 0.32, 33.54], [-1.82, 2.5, 32.02], [-4.06, 0.32, 30.96], [-1.82, 2.5, 29.07], [-4.05, 0.32, 28.09], [-4.05, 2.49, 26.58], [-1.8, 0.32, 26.6], [-1.82, 2.51, 25.07], [-4.06, 0.23, 24.21]], "relaxed_positions_A": [[-8.07, 4.23, 7.64], [-8.07, 2.74, 7.42], [-9.41, 2.2, 8.06], [-9.41, 0.54, 8.12], [-9.41, 4.35, 9.75], [-9.41, 2.72, 9.71], [-8.07, 2.19, 10.47], [-8.07, 0.54, 10.47], [-8.07, 4.37, 12.03], [-8.07, 2.72, 12.03], [-9.41, 2.18, 12.8], [-9.41, 0.53, 12.8], [-9.41, 4.37, 14.36], [-9.41, 2.72, 14.36], [-8.07, 2.18, 15.13], [-8.07, 0.53, 15.13], [-8.07, 4.37, 16.68], [-8.07, 2.72, 16.68], [-9.41, 2.18, 17.46], [-9.41, 0.53, 17.46], [-9.41, 0.01, 19.02], [-9.41, 2.72, 19.02], [-10.76, 2.17, 19.75], [-10.75, 0.54, 19.77], [-8.06, 0.02, 21.36], [-8.07, 2.72, 21.41], [-9.43, 2.08, 21.92], [-9.4, 0.57, 22.05], [-5.38, 4.23, 7.64], [-5.38, 2.74, 7.42], [-6.72, 2.2, 8.06], [-6.72, 0.54, 8.12], [-6.72, 4.35, 9.75], [-6.72, 2.72, 9.71], [-5.38, 2.19, 10.47], [-5.38, 0.54, 10.47], [-5.38, 4.37, 12.03], [-5.38, 2.72, 12.03], [-6.72, 2.18, 12.8], [-6.72, 0.53, 12.8], [-6.72, 4.37, 14.36], [-6.72, 2.72, 14.36], [-5.38, 2.18, 15.13], [-5.38, 0.53, 15.13], [-5.38, 4.37, 16.68], [-5.38, 2.72, 16.68], [-6.72, 2.18, 17.46], [-6.72, 0.53, 17.46], [-6.72, 0.01, 19.02], [-6.73, 2.72, 19.02], [-8.06, 2.17, 19.78], [-8.06, 0.54, 19.77], [-5.4, 0.02, 21.41], [-5.38, 2.73, 21.37], [-6.71, 2.09, 22.05], [-6.74, 0.56, 22.07], [-2.69, 4.23, 7.64], [-2.69, 2.74, 7.42], [-4.03, 2.2, 8.06], [-4.04, 0.54, 8.12], [-4.03, 4.35, 9.75], [-4.03, 2.72, 9.71], [-2.69, 2.19, 10.47], [-2.69, 0.54, 10.47], [-2.69, 4.37, 12.03], [-2.69, 2.72, 12.03], [-4.03, 2.18, 12.8], [-4.03, 0.53, 12.8], [-4.03, 4.37, 14.36], [-4.03, 2.72, 14.36], [-2.69, 2.18, 15.13], [-2.69, 0.53, 15.13], [-2.69, 4.37, 16.68], [-2.69, 2.72, 16.68], [-4.03, 2.18, 17.46], [-4.03, 0.53, 17.46], [-4.03, 0.01, 19.02], [-4.03, 2.71, 19.02], [-5.39, 2.17, 19.76], [-5.38, 0.54, 19.78], [-2.66, 0.02, 21.41], [-2.69, 2.73, 21.37], [-4.03, 2.07, 21.84], [-4.03, 0.57, 22.05], [-0.0, 4.23, 7.64], [-0.0, 2.74, 7.42], [-1.35, 2.2, 8.06], [-1.35, 0.54, 8.12], [-1.34, 4.35, 9.75], [-1.35, 2.72, 9.71], [-0.0, 2.19, 10.47], [0.0, 0.54, 10.47], [0.0, 4.37, 12.03], [0.0, 2.72, 12.03], [-1.34, 2.18, 12.8], [-1.34, 0.53, 12.8], [-1.34, 4.37, 14.36], [-1.34, 2.72, 14.36], [0.0, 2.18, 15.13], [0.0, 0.53, 15.13], [0.0, 4.37, 16.68], [0.0, 2.72, 16.68], [-1.34, 2.18, 17.46], [-1.34, 0.53, 17.46], [-1.35, 0.01, 19.02], [-1.34, 2.72, 19.02], [-2.68, 2.17, 19.76], [-2.69, 0.54, 19.78], [-0.01, 0.02, 21.36], [-0.0, 2.72, 21.41], [-1.36, 2.09, 22.05], [-1.33, 0.56, 22.07], [-10.76, 4.23, 7.64], [-10.76, 2.74, 7.42], [-12.1, 2.2, 8.06], [-12.1, 0.54, 8.12], [-12.1, 4.35, 9.75], [-12.1, 2.72, 9.71], [-10.76, 2.19, 10.47], [-10.75, 0.54, 10.47], [-10.75, 4.37, 12.03], [-10.75, 2.72, 12.03], [-12.1, 2.18, 12.8], [-12.1, 0.53, 12.8], [-12.1, 4.37, 14.36], [-12.1, 2.72, 14.36], [-10.75, 2.18, 15.13], [-10.75, 0.53, 15.13], [-10.75, 4.37, 16.68], [-10.75, 2.72, 16.68], [-12.1, 2.18, 17.46], [-12.1, 0.53, 17.46], [-12.09, 0.01, 19.02], [-12.1, 2.72, 19.02], [-0.0, 2.17, 19.78], [-13.44, 0.54, 19.77], [-10.76, 0.02, 21.43], [-10.76, 2.73, 21.34], [-12.08, 2.08, 21.92], [-12.11, 0.57, 22.05], [-10.78, 2.48, 42.97], [-13.02, 0.3, 42.06], [-13.03, 2.48, 40.52], [-10.78, 0.29, 40.53], [-10.79, 2.48, 39.03], [-13.02, 0.29, 38.01], [-10.78, 2.47, 36.11], [-13.02, 0.29, 35.06], [-13.02, 2.47, 33.53], [-10.78, 0.29, 33.54], [-10.78, 2.47, 32.01], [-13.02, 0.29, 30.96], [-10.78, 2.47, 29.06], [-13.01, 0.29, 28.01], [-12.99, 2.47, 26.48], [-10.78, 0.3, 26.43], [-10.78, 2.48, 24.92], [-13.21, 0.22, 24.02], [-6.3, 2.48, 42.97], [-8.54, 0.3, 42.06], [-8.55, 2.48, 40.52], [-6.3, 0.29, 40.53], [-6.3, 2.48, 39.03], [-8.54, 0.29, 38.01], [-6.3, 2.47, 36.11], [-8.54, 0.29, 35.06], [-8.54, 2.47, 33.53], [-6.3, 0.29, 33.54], [-6.3, 2.47, 32.01], [-8.54, 0.29, 30.96], [-6.3, 2.47, 29.06], [-8.54, 0.29, 28.01], [-8.56, 2.47, 26.48], [-6.31, 0.28, 26.52], [-6.29, 2.47, 24.95], [-8.32, 0.22, 24.02], [-1.82, 2.48, 42.97], [-4.06, 0.3, 42.06], [-4.06, 2.48, 40.52], [-1.82, 0.29, 40.53], [-1.82, 2.48, 39.03], [-4.05, 0.29, 38.01], [-1.81, 2.47, 36.11], [-4.05, 0.29, 35.06], [-4.05, 2.47, 33.53], [-1.81, 0.29, 33.54], [-1.81, 2.47, 32.01], [-4.05, 0.29, 30.96], [-1.81, 2.47, 29.06], [-4.05, 0.28, 28.0], [-4.05, 2.46, 26.49], [-1.79, 0.29, 26.52], [-1.81, 2.47, 24.95], [-4.05, 0.21, 24.21]], "largest_force_eV_per_A": 0.079}, "run_times": ["structure search with the learned potential PET-MAD and D3 (194 atoms): 330 s on 16 vCPUs (AMD EPYC).", "r²SCAN+rVV10 potentials and edges of a bulk crystal in our DFT code, 2 runs (4 to 6 atoms): 3 to 4 s each on 16 vCPUs (AMD EPYC).", "HSE06 band edges of a bulk crystal in our DFT code, 2 runs (4 to 6 atoms): 4 to 12 s each on 16 vCPUs (AMD EPYC).", "r²SCAN+rVV10 relaxation of a slab in our DFT code, 3 runs (54 to 194 atoms): 32 to 314 s each on 16 vCPUs (AMD EPYC, Intel Xeon).", "r²SCAN+rVV10 single point of a slab in our DFT code, 3 runs (54 to 194 atoms): 16 to 382 s each on 16 vCPUs (AMD EPYC, Intel Xeon)."]}